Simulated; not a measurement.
{"property": "wetting of a surface by a metal: the energies of its first pseudomorphic layers", "metal": "W", "substrate": "Al(110)", "series": ["Whole layers on Al(110), by the metal", "Whole layers of W, by the substrate"], "slab": "The slab was cut from the bulk crystal, and its lowest 3 atoms are held. Its cell has 11 atoms.", "method": "Plane-wave PAW DFT, with a dipole correction, a 17×12 k-mesh shifted off Γ and 0.15 eV of Gaussian smearing, from which the energies are extrapolated to none. r²SCAN+rVV10 (cutoff 450 eV) chose the structures. PBEsol (420 eV), rev-vdW-DF2 (420 eV) and RPBE (420 eV) relaxed those again wherever they give a value, with no wider search. Each of these has its own lattice constant. In the DFT code each final energy had a search for lower electronic states with collinear spins, which doesn't try every magnetic order. There is no spin–orbit, zero-point or thermal term, and no vibrations were calculated. The free atom is in each method's lowest state, which needn't be the real atom's.", "search": "Each layer has one atom in the face's smallest cell. It was relaxed from each deep hollow of the best stack so far. The stacks of two and three were also built whole on the clean slab, with each layer in either of its two deepest places, and relaxed. Each method then relaxed the best again from a shifted start with no symmetry, while the other places may be saddles. The buried layer began as the first, with its atom and the substrate's top one swapped. The face's smallest cell allows nothing with a longer period, such as a slightly denser or looser layer, a dislocation, a ripple, or an alloy or antiferromagnetic order within a layer, any of which could lie lower. The clean face is unreconstructed too, which favours wetting where the real one reconstructs.", "definitions": "A layer's energy is the best stack's with it less the best without it, for each atom, over the unstrained bulk metal. If the first is negative, a whole layer is lower than large islands on this bare surface, so the metal wets it in equilibrium. If it's positive, this pseudomorphic layer alone doesn't wet.", "known_errors": "This method missed our own mark against measurements. In r²SCAN+rVV10 the first layer's sign gave the observed growth in 29 of 35 pairs, and wrongly said 'wets' in 1 and 'does not wet' in 5, while guessing that metals alone are wetted gets 29. Most of the latter misses are cobalt's. Real growth needn't be in equilibrium, and no nitride or carbide was among those pairs. On twelve of their own faces, metals' layers, which should be zero, were within 0.04 eV of it (about 1% of their cohesive energies). The smallest cell can hold a layer that isn't stable. ", "layers'_energies_over_the_bulk_metal_eV": {"layer 1": {"r²SCAN+rVV10": 2.0, "PBEsol": 1.9, "rev-vdW-DF2": 1.87, "RPBE": 1.74}, "layer 2": {"r²SCAN+rVV10": 0.16, "PBEsol": 0.17, "rev-vdW-DF2": 0.19, "RPBE": 0.14}, "layer 3": {"r²SCAN+rVV10": 0.5, "PBEsol": 0.34, "rev-vdW-DF2": 0.34, "RPBE": 0.35}}, "agreement_on_the_sign": {"layer 1": "all 4 methods agree", "layer 2": "all 4 methods agree", "layer 3": "all 4 methods agree"}, "first_layer's_change_of_the_surface_energy_J_per_m2": {"r²SCAN+rVV10": 2.85, "PBEsol": 2.67, "rev-vdW-DF2": 2.59, "RPBE": 2.39}, "first_layer's_binding_against_free_atoms_eV": {"r²SCAN+rVV10": 6.35, "PBEsol": 7.24, "rev-vdW-DF2": 6.86, "RPBE": 5.91}, "first_layer_buried_under_the_substrate's_top_layer_over_lying_on_it_eV": {"r²SCAN+rVV10": -1.83, "PBEsol": -1.72, "rev-vdW-DF2": -1.64, "RPBE": -1.58}, "free_atom's_unpaired_electrons": {"r²SCAN+rVV10": 6.0, "PBEsol": 6.0, "rev-vdW-DF2": 6.0, "RPBE": 6.0}, "bulk_metal_cohesive_energy_eV": {"r²SCAN+rVV10": 8.35, "PBEsol": 9.14, "rev-vdW-DF2": 8.73, "RPBE": 7.65}, "in_r²SCAN+rVV10": {"surface_cell_ang": [[2.821, 0.0], [0.0, 3.99]], "bulk_metal": "bcc, with a = 3.162 Å", "principal_strains_of_the_layers_percent": {"against fcc (110) at the same volume per atom": [0.2, 0.2]}, "clean_slab": {"work_function_eV": 4.1}, "with 1 layer": {"neighbours_beneath_from_the_first_layer_up": ["1 Al at 2.56 Å and 4 Al at 2.66 Å, and straight above Al at a depth of 2.56 Å"], "Hirshfeld_moments_from_the_first_layer_up_muB": [0.81], "top_layer's_d_band_centre_within_-10_to_8_eV_of_the_Fermi_level_eV": -0.04, "work_function_eV": 4.65, "atoms_ang": ["Al 0.000 0.000 2.000", "Al 1.410 1.995 3.410", "Al 0.000 0.000 4.821", "Al 1.410 1.995 6.209", "Al 0.000 0.000 7.632", "Al 1.410 1.995 9.060", "Al 0.000 0.000 10.475", "Al 1.410 1.995 11.869", "Al 0.000 0.000 13.276", "Al 1.410 1.995 14.691", "Al 0.000 0.000 16.206", "W 1.410 1.995 17.252"]}, "with 2 layers": {"neighbours_beneath_from_the_first_layer_up": ["1 Al at 2.78 Å and 4 Al at 2.79 Å, and straight above Al at a depth of 2.78 Å", "2 W at 2.55 Å and 1 Al at 2.70 Å"], "Hirshfeld_moments_from_the_first_layer_up_muB": [-0.01, -0.64], "top_layer's_d_band_centre_within_-10_to_8_eV_of_the_Fermi_level_eV": 0.07, "work_function_eV": 4.37, "atoms_ang": ["Al 0.000 0.000 2.000", "Al 1.410 1.995 3.410", "Al 0.000 0.000 4.821", "Al 1.410 1.996 6.224", "Al 0.003 0.002 7.650", "Al 1.418 1.997 9.072", "Al 0.019 0.003 10.484", "Al 1.436 1.999 11.893", "Al 0.044 0.005 13.321", "Al 1.449 2.001 14.722", "Al 0.096 0.007 16.147", "W 1.505 2.002 17.500", "W 3.410 3.996 18.806"]}, "with 3 layers": {"neighbours_beneath_from_the_first_layer_up": ["3 Al at 2.76 Å and 2 Al at 2.81 Å, and straight above Al at a depth of 2.76 Å", "2 W at 2.65 Å, 1 Al at 2.76 Å and 2 W at 3.01 Å", "2 W at 2.54 Å, 1 W at 2.68 Å and 2 W at 2.92 Å"], "top_layer's_other_places_over_this_one_eV": {"1 W at 2.54 Å and 4 W at 2.67 Å, and straight above W at a depth of 2.54 Å": 0.14}, "Hirshfeld_moments_from_the_first_layer_up_muB": [0.0, 0.0, 0.0], "top_layer's_d_band_centre_within_-10_to_8_eV_of_the_Fermi_level_eV": 0.14, "work_function_eV": 4.38, "atoms_ang": ["Al 0.000 0.000 2.000", "Al 1.410 1.995 3.410", "Al 0.000 0.000 4.821", "Al 1.408 1.995 6.220", "Al -0.002 0.000 7.645", "Al 1.409 1.995 9.070", "Al 0.000 0.000 10.485", "Al 1.416 1.995 11.891", "Al 0.004 0.000 13.312", "Al 1.415 1.995 14.723", "Al -0.051 0.000 16.149", "W 1.402 1.995 17.483", "W 3.176 3.990 18.880", "W 4.959 5.984 20.058"]}, "with the buried layer": {"top_atoms_ang": ["Al 0.000 0.000 13.240", "Al 1.410 1.995 14.623", "W 0.000 0.000 15.945", "Al 1.410 1.995 17.190"]}}, "run_times": ["r²SCAN+rVV10 relaxation of a bulk metal in the DFT code, 2 runs (1 atoms): 7 to 9 s each on 8 vCPUs (AMD EPYC).", "r²SCAN+rVV10 relaxation of a clean slab (11 atoms): 31 s on 16 vCPUs (AMD EPYC).", "r²SCAN+rVV10 relaxation of whole layers, with the search for lower states, in the DFT code, 19 runs (12 to 14 atoms): 111 to 1,283 s each on 8 vCPUs (AMD EPYC, AMD EPYC 9755, Intel Xeon).", "r²SCAN+rVV10 relaxation of whole layers from a shifted start, with no symmetry, in the DFT code, 5 runs (12 to 14 atoms): 33 to 240 s each on 8 vCPUs (AMD EPYC, Intel Xeon).", "PBEsol relaxation of a bulk metal in the DFT code, 2 runs (1 atoms): 5 to 8 s each on 8 vCPUs (AMD EPYC).", "PBEsol relaxation of a clean slab (11 atoms): 8 s on 16 vCPUs (AMD EPYC).", "PBEsol relaxation of whole layers, with the search for lower states, in the DFT code, 4 runs (12 to 14 atoms): 30 to 87 s each on 8 vCPUs (AMD EPYC).", "PBEsol relaxation of whole layers from a shifted start, with no symmetry, in the DFT code, 4 runs (12 to 14 atoms): 18 to 50 s each on 8 vCPUs (AMD EPYC).", "rev-vdW-DF2 relaxation of a bulk metal in the DFT code, 2 runs (1 atoms): 6 to 12 s each on 8 vCPUs (AMD EPYC).", "rev-vdW-DF2 relaxation of a clean slab (11 atoms): 10 s on 16 vCPUs (AMD EPYC).", "rev-vdW-DF2 relaxation of whole layers, with the search for lower states, in the DFT code, 4 runs (12 to 14 atoms): 38 to 95 s each on 8 vCPUs (AMD EPYC).", "rev-vdW-DF2 relaxation of whole layers from a shifted start, with no symmetry, in the DFT code, 4 runs (12 to 14 atoms): 20 to 77 s each on 8 vCPUs (AMD EPYC).", "RPBE relaxation of a bulk metal in the DFT code, 2 runs (1 atoms): 6 to 7 s each on 8 vCPUs (AMD EPYC).", "RPBE relaxation of a clean slab (11 atoms): 8 s on 16 vCPUs (AMD EPYC).", "RPBE relaxation of whole layers, with the search for lower states, in the DFT code, 4 runs (12 to 14 atoms): 32 to 159 s each on 8 vCPUs (AMD EPYC).", "RPBE relaxation of whole layers from a shifted start, with no symmetry, in the DFT code, 4 runs (12 to 14 atoms): 24 to 151 s each on 8 vCPUs (AMD EPYC).", "r²SCAN+rVV10 single point of a clean slab, with the search for lower states, in the DFT code (11 atoms): 29 s on 16 vCPUs (AMD EPYC).", "r²SCAN+rVV10 states of a free atom in the DFT code (1 atoms): 31 s on 8 vCPUs (AMD EPYC).", "PBEsol single point of a clean slab, with the search for lower states, in the DFT code (11 atoms): 23 s on 16 vCPUs (AMD EPYC).", "PBEsol states of a free atom in the DFT code (1 atoms): 13 s on 8 vCPUs (AMD EPYC).", "rev-vdW-DF2 single point of a clean slab, with the search for lower states, in the DFT code (11 atoms): 26 s on 16 vCPUs (AMD EPYC).", "rev-vdW-DF2 states of a free atom in the DFT code (1 atoms): 30 s on 8 vCPUs (AMD EPYC).", "RPBE single point of a clean slab, with the search for lower states, in the DFT code (11 atoms): 24 s on 16 vCPUs (AMD EPYC).", "RPBE states of a free atom in the DFT code (1 atoms): 13 s on 8 vCPUs (AMD EPYC)."]}